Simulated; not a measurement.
{"subject": "Diffusion of O in place of N, with one N vacancy, along the (0001) twin boundary of TaN (WC type)", "series": ["Vacancies, alone or with a guest, diffusing along the (0001) twin boundary of TaN (WC type), in which the moving element changes", "Diffusion of O in place of N, with one N vacancy, along grain boundaries of TaN (WC type), in which the boundary changes"], "method": "Plane-wave PAW r²SCAN, at a cutoff of 540 eV, with no spin–orbit coupling, zero-point energy, tunnelling or entropy. The periodic cell has 144 sites and one defect, 8.8 Å from its images. Its size is fixed, as are the atoms at its second boundary, 11.5 Å away. The perfect crystal's cell has 128 sites, and meshes that are about as dense. A learned potential proposed the defect's forms and the hops between them, some of several atoms at once, within about 4.5 Å of the boundary. An optimiser of ours then relaxed on r²SCAN's forces the forms that might be lowest, and the forms and saddles of the lowest routes, aiming at 0.03 eV/Å, on 6 k-points and with a Gaussian smearing of 0.25 eV. Those runs had no spin. It passed by those of the host's hops that the potential, corrected by the case's DFT results, put about 0.3 eV or more under their route's top. Hops in which atoms pass from site to site in a ring round the cell were left out. Each relaxed hop was traced from end to end, in steps that move no atom by more than about 1 Å, so a short one may have no points but its ends and its top. No frequencies were calculated. Each energy is a single point on 39 k-points, with a search for lower electronic states, extrapolated from a smearing of 0.15 eV. There the program solves a few k-points and interpolates to the rest, and the search's trials take a coarser mesh. The other methods are such single points on r²SCAN's deciding structures, on 39 k-points, scaled to their own volume of TaN: PBEsol (510 eV, lengths × 0.9954) and RPBE (510 eV, lengths × 1.0098). Lengths, charges and moments are r²SCAN's. A route is a chain of hops that carries O on without end, at least partly along the named direction, and its migration barrier is its highest point over that defect's lowest form. A guest and its vacancy or extra atom travel together, within about half the cell's width, so routes on which they part are left out. Of the host's atoms only N was sent from site to site, so forms and routes with antisites weren't sought, though any that turned up count. They could raise or lower the barrier. Each migration barrier counts from the lowest state in its own cell, so where the boundary binds the mover it can have a higher one than the crystal and still carry more.", "known_errors": "In random cases without a gap, a second search, twice as hard and on another potential, changed the easiest direction's value by 0.03 eV on average (2% of the mean value), and by over 0.1 eV in 4 of 32, and the other direction's by 0.02 eV on average (1% of the mean value), and by over 0.1 eV in 3 of 32. In tests, mostly of metals' grain boundaries, a new search in a cell of about twice the area changed the easiest direction's value by 0.15 eV on average (8% of the mean value), and by over 0.1 eV in 7 of 12, and the other direction's by 0.13 eV on average (6% of the mean value), and by over 0.1 eV in 3 of 11. One ordered boundary or interface at 0 K isn't a real one, which is more disordered and has many routes.", "lab_check": "Too few measurements could be compared to pass or fail our migration barriers in conducting compounds. The mean error of r²SCAN was 1.56 eV for 3 loosely measured activation energies of guests in films of TiN (205% of their size, with all of ours too high). Such measurements disagree widely, and a film may have open gaps between its grains.", "clean_boundary": {"method": "r²SCAN", "crystal": "WC type", "disorientation_deg": 60.0, "energy_J_m2": 0.287, "excess_volume_A": -0.07, "roomiest_hole_radius_A": 1.84, "roomiest_hole_radius_in_the_bulk_A": 1.84, "repeat_in_coincidence_cells": 1, "found_by": "A search of 1,372 trials on interatomic potentials, ranked by the learned PET-MAD, varied the grains' slide, the boundary's number of atoms and its repeat, at the crystal's composition. r²SCAN relaxed the lowest candidates, and this is the lowest of those that ended soundly, or the simplest that ties with it."}, "in_the_perfect_crystal": [{"defect": "O in place of N, with one N vacancy", "searched": {"PET-MAD": {"starts": 41, "forms": 11, "paths": 71}, "r²SCAN": {"forms": 9, "paths": 2, "further_tops_looked_at": 2}}, "forms": [{"form": "A", "O": {"neighbours_A": {"Ta": [2.23, 2.23, 2.23, 2.27, 2.27, 2.27]}, "next_atom_beyond_those_A": 2.86, "Voronoi_volume_A3": 11.0, "from_the_nearest_N_site_A": 0.03, "Bader_charge_e": -1.34, "moment_muB": 0.0}, "emptiest_N_site_before_it_was_emptied": {"neighbours_A": {"Ta": [2.23, 2.23, 2.23, 2.23, 2.23, 2.23]}, "next_atom_beyond_those_A": 2.88, "Voronoi_volume_A3": 10.8}, "nearest_atom_to_that_site_now_A": 2.23, "O_to_that_A": 2.91, "over_the_lowest_form_eV": {"r²SCAN": 0.0}}, {"form": "B", "O": {"neighbours_A": {"Ta": [2.24, 2.24, 2.25, 2.25, 2.26, 2.27]}, "next_atom_beyond_those_A": 2.87, "Voronoi_volume_A3": 11.0, "from_the_nearest_N_site_A": 0.01, "Bader_charge_e": -1.33, "moment_muB": 0.01}, "emptiest_N_site_before_it_was_emptied": {"neighbours_A": {"Ta": [2.23, 2.23, 2.23, 2.23, 2.23, 2.23]}, "next_atom_beyond_those_A": 2.88, "Voronoi_volume_A3": 10.8}, "nearest_atom_to_that_site_now_A": 2.21, "O_to_that_A": 4.13, "over_the_lowest_form_eV": {"r²SCAN": 0.02}}, {"form": "C", "O": {"neighbours_A": {"Ta": [2.24, 2.24, 2.25, 2.25, 2.26, 2.26]}, "next_atom_beyond_those_A": 2.89, "Voronoi_volume_A3": 11.2, "from_the_nearest_N_site_A": 0.01, "Bader_charge_e": -1.34, "moment_muB": 0.01}, "emptiest_N_site_before_it_was_emptied": {"neighbours_A": {"Ta": [2.23, 2.23, 2.23, 2.23, 2.23, 2.23]}, "next_atom_beyond_those_A": 2.88, "Voronoi_volume_A3": 10.8}, "nearest_atom_to_that_site_now_A": 2.23, "O_to_that_A": 2.95, "over_the_lowest_form_eV": {"r²SCAN": 0.07}}], "main_hops": [{"hop": 1, "between_forms": ["C", "C"], "atoms_that_move_A": [["O", 2.96]], "O_at_the_top": {"neighbours_A": {"Ta": [2.01, 2.01, 2.38, 2.39, 2.39, 2.39], "N": [2.24]}, "next_atom_beyond_those_A": 3.0, "Voronoi_volume_A3": 11.5, "Bader_charge_e": -1.39}, "top_over_its_two_ends_eV": {"r²SCAN": [3.2, 3.2]}, "top_over_the_lowest_form_eV": {"r²SCAN": 3.27}}, {"hop": 2, "between_forms": ["C", "C"], "atoms_that_move_A": [["N", 2.91]], "N_at_the_top": {"neighbours_A": {"Ta": [2.01, 2.01, 2.34, 2.34, 2.34, 2.34], "N": [2.24]}, "next_atom_beyond_those_A": 3.09, "Voronoi_volume_A3": 11.2, "Bader_charge_e": -1.72}, "top_over_its_two_ends_eV": {"r²SCAN": [4.0, 4.0]}, "top_over_the_lowest_form_eV": {"r²SCAN": 4.07}}], "lowest_route_in_any_direction": {"hops_in_a_repeat": 4, "repeat_A": 2.94, "highest_hop": 2, "migration_barrier_eV": {"r²SCAN": 4.07, "PBEsol": 3.66, "RPBE": 3.52}}}], "at_the_boundary": [{"defect": "O in place of N, with one N vacancy", "searched": {"PET-MAD": {"starts": 46, "forms": 26, "paths": 165}, "r²SCAN": {"forms": 8, "paths": 2}}, "forms": [{"form": "A", "O": {"height_A": 2.83, "neighbours_A": {"Ta": [2.25, 2.25, 2.25, 2.27, 2.27, 2.27]}, "next_atom_beyond_those_A": 2.89, "Voronoi_volume_A3": 11.2, "from_the_nearest_N_site_A": 0.02, "Bader_charge_e": -1.34}, "emptiest_N_site_before_it_was_emptied": {"height_A": 0.0, "neighbours_A": {"Ta": [2.21, 2.21, 2.21, 2.21, 2.21, 2.21]}, "next_atom_beyond_those_A": 2.85, "Voronoi_volume_A3": 10.5}, "nearest_atom_to_that_site_now_A": 2.19, "O_to_that_A": 2.83, "over_the_lowest_form_eV": {"r²SCAN": 0.0}}, {"form": "B", "O": {"height_A": 2.85, "neighbours_A": {"Ta": [2.23, 2.24, 2.24, 2.25, 2.26, 2.3]}, "next_atom_beyond_those_A": 2.85, "Voronoi_volume_A3": 11.0, "from_the_nearest_N_site_A": 0.01, "Bader_charge_e": -1.33}, "emptiest_N_site_before_it_was_emptied": {"height_A": 0.0, "neighbours_A": {"Ta": [2.21, 2.21, 2.21, 2.21, 2.21, 2.21]}, "next_atom_beyond_those_A": 2.85, "Voronoi_volume_A3": 10.5}, "nearest_atom_to_that_site_now_A": 2.16, "O_to_that_A": 4.1, "over_the_lowest_form_eV": {"r²SCAN": 0.07}}, {"form": "C", "O": {"height_A": 2.84, "neighbours_A": {"Ta": [2.25, 2.25, 2.25, 2.26, 2.26, 2.26], "N": [2.83, 2.88, 2.92, 2.92, 2.92, 2.92, 2.92, 2.92]}, "next_atom_beyond_those_A": 3.68, "Voronoi_volume_A3": 11.1, "from_the_nearest_N_site_A": 0.01, "Bader_charge_e": -1.33}, "emptiest_N_site_before_it_was_emptied": {"height_A": 0.0, "neighbours_A": {"Ta": [2.21, 2.21, 2.21, 2.21, 2.21, 2.21]}, "next_atom_beyond_those_A": 2.85, "Voronoi_volume_A3": 10.5}, "nearest_atom_to_that_site_now_A": 2.19, "O_to_that_A": 5.82, "over_the_lowest_form_eV": {"r²SCAN": 0.08}}, {"form": "D", "O": {"height_A": 0.0, "neighbours_A": {"Ta": [2.21, 2.21, 2.23, 2.23, 2.24, 2.24]}, "next_atom_beyond_those_A": 2.84, "Voronoi_volume_A3": 10.7, "from_the_nearest_N_site_A": 0.05, "Bader_charge_e": -1.39}, "emptiest_N_site_before_it_was_emptied": {"height_A": 0.0, "neighbours_A": {"Ta": [2.21, 2.21, 2.21, 2.21, 2.21, 2.21]}, "next_atom_beyond_those_A": 2.85, "Voronoi_volume_A3": 10.5}, "nearest_atom_to_that_site_now_A": 2.19, "O_to_that_A": 2.99, "over_the_lowest_form_eV": {"r²SCAN": 0.17}}, {"form": "E", "O": {"height_A": 0.71, "neighbours_A": {"Ta": [1.89, 1.99, 1.99, 2.05], "N": [2.22]}, "next_atom_beyond_those_A": 2.68, "Voronoi_volume_A3": 10.6, "from_the_nearest_N_site_A": 1.77, "Bader_charge_e": -1.35}, "emptiest_N_site_before_it_was_emptied": {"height_A": 0.0, "neighbours_A": {"Ta": [2.21, 2.21, 2.21, 2.21, 2.21, 2.21]}, "next_atom_beyond_those_A": 2.85, "Voronoi_volume_A3": 10.5}, "nearest_atom_to_that_site_now_A": 1.77, "O_to_that_A": 1.77, "over_the_lowest_form_eV": {"r²SCAN": 1.86}}, {"form": "F", "O": {"height_A": 0.07, "neighbours_A": {"Ta": [2.06, 2.08, 2.09, 2.42, 2.42, 2.48], "N": [2.27]}, "next_atom_beyond_those_A": 2.63, "Voronoi_volume_A3": 10.2, "from_the_nearest_N_site_A": 0.36, "Bader_charge_e": -1.34}, "emptiest_N_site_before_it_was_emptied": {"height_A": 0.0, "neighbours_A": {"Ta": [2.21, 2.21, 2.21, 2.21, 2.21, 2.21]}, "next_atom_beyond_those_A": 2.85, "Voronoi_volume_A3": 10.5}, "nearest_atom_to_that_site_now_A": 1.78, "O_to_that_A": 3.25, "host_atoms_well_off_their_sites": 1, "over_the_lowest_form_eV": {"r²SCAN": 2.65}}], "main_hops": [{"hop": 1, "between_forms": ["D", "E"], "atoms_that_move_A": [["O", 1.81]], "O_at_the_top": {"height_A": 0.33, "neighbours_A": {"Ta": [1.88, 1.95, 2.05]}, "next_atom_beyond_those_A": 2.38, "Voronoi_volume_A3": 11.5, "Bader_charge_e": -1.34}, "top_over_its_two_ends_eV": {"r²SCAN": [2.85, 1.15]}, "top_over_the_lowest_form_eV": {"r²SCAN": 3.02}}, {"hop": 2, "between_forms": ["D", "F"], "atoms_that_move_A": [["N", 1.79]], "N_at_the_top": {"height_A": 0.41, "neighbours_A": {"Ta": [1.89, 1.96, 1.98]}, "next_atom_beyond_those_A": 2.39, "Voronoi_volume_A3": 11.2, "Bader_charge_e": -1.63}, "top_over_its_two_ends_eV": {"r²SCAN": [3.62, 1.14]}, "top_over_the_lowest_form_eV": {"r²SCAN": 3.79}}], "lowest_route_along_[11-20]": {"hops_in_a_repeat": 8, "repeat_A": {"[11-20]": 2.94, "[-1100]": 0.0}, "highest_hop": 2, "migration_barrier_eV": {"r²SCAN": 3.79, "PBEsol": 3.74, "RPBE": 3.33}}, "lowest_route_along_[-1100]": {"hops_in_a_repeat": 8, "repeat_A": {"[11-20]": 1.47, "[-1100]": 2.54}, "highest_hop": 2, "migration_barrier_eV": {"r²SCAN": 3.79, "PBEsol": 3.74, "RPBE": 3.33}}}], "result": {"in the perfect crystal": {"migration_barrier_eV": {"r²SCAN": 4.07, "PBEsol": 3.66, "RPBE": 3.52}}, "along [11-20]": {"migration_barrier_eV": {"r²SCAN": 3.79, "PBEsol": 3.74, "RPBE": 3.33}}, "along [-1100]": {"migration_barrier_eV": {"r²SCAN": 3.79, "PBEsol": 3.74, "RPBE": 3.33}}, "segregation_energy_eV_negative_if_bound": {"r²SCAN": -1.77, "PBEsol": -1.88, "RPBE": -1.79}, "easiest_top_over_the_lowest_state_in_the_perfect_crystal_eV": {"r²SCAN": 2.02, "PBEsol": 1.86, "RPBE": 1.54}, "easiest_direction_less_the_perfect_crystal_eV": {"r²SCAN": -0.28, "PBEsol": 0.08, "RPBE": -0.19}, "agreement": "The methods disagree on the sign. In r²SCAN and RPBE the migration barrier is lower along the boundary. In PBEsol the migration barrier is higher along the boundary. They span 0.36 eV, or 129% of the largest.", "with_the_segregation_energy_counted": {"about": "That difference plus the segregation energy is the change in the activation energy of the flux that this defect carries, while it's dilute and in equilibrium with the perfect crystal. A strongly bound one soon fills its sites, and then gains less. Another defect may carry more.", "easiest_direction_less_the_perfect_crystal_eV": {"r²SCAN": -2.06, "PBEsol": -1.81, "RPBE": -1.98}, "agreement": "The methods agree on the sign. In r²SCAN, PBEsol and RPBE that flux has a lower activation energy along the boundary. They span 0.25 eV, or 12% of the largest."}, "log10_rates": {"about": "The common logarithm of (kT/h) exp(−E/kT), per second, with that migration barrier as E. The prefactor is assumed, and entropies and correlation are left out, so it may be off by a few powers of ten. It's for a defect that is already there.", "at_100_C": {"easiest direction": {"r²SCAN": -38.3, "PBEsol": -37.6, "RPBE": -32.1, "spread": 6.2}, "perfect crystal": {"r²SCAN": -42.1, "PBEsol": -36.5, "RPBE": -34.7, "spread": 7.4}}, "at_400_C": {"easiest direction": {"r²SCAN": -15.2, "PBEsol": -14.9, "RPBE": -11.8, "spread": 3.4}, "perfect crystal": {"r²SCAN": -17.3, "PBEsol": -14.3, "RPBE": -13.2, "spread": 4.1}}}}, "structures": {"of": "O in place of N, with one N vacancy, at the boundary, relaxed in r²SCAN", "cell_A": [[8.8095, 0.0, 0.0], [-4.4048, 7.6293, 0.0], [0.0, 0.0, 22.9387]], "boundary_at_z_A": 11.47, "symbols": "Ta Ta Ta Ta Ta Ta Ta Ta Ta Ta Ta Ta Ta Ta Ta Ta Ta Ta N N N N N N N N N Ta Ta Ta Ta Ta Ta Ta Ta Ta Ta Ta Ta Ta Ta Ta Ta Ta Ta Ta Ta Ta Ta Ta Ta Ta Ta Ta Ta Ta Ta Ta Ta Ta Ta Ta Ta Ta Ta Ta Ta Ta Ta Ta Ta Ta Ta Ta Ta Ta Ta Ta Ta Ta Ta N N N N N N N N N N N N N N N N N N N N N N N N N N N N N N N N N N N N N N N N N N N N N N N N N N N N N N N N N N N N N O", "lowest_form_A": [[-0.73, 2.12, 1.41], [2.2, 0.42, 21.53], [-2.2, 4.66, 1.41], [0.73, 2.97, 21.53], [-3.67, 7.2, 1.41], [-0.73, 5.51, 21.53], [2.2, 2.12, 1.41], [5.14, 0.42, 21.53], [0.73, 4.66, 1.41], [3.67, 2.97, 21.53], [-0.73, 7.2, 1.41], [2.2, 5.51, 21.53], [5.14, 2.12, 1.41], [8.07, 0.42, 21.53], [3.67, 4.66, 1.41], [6.61, 2.97, 21.53], [2.2, 7.2, 1.41], [5.14, 5.51, 21.53], [0.73, 1.27, 0.0], [-0.73, 3.82, 0.0], [-2.2, 6.36, 0.0], [3.67, 1.27, 0.0], [2.2, 3.82, 0.0], [0.73, 6.36, 0.0], [6.61, 1.27, 0.0], [5.14, 3.82, 0.0], [3.67, 6.36, 0.0], [-0.73, 2.12, 4.29], [-0.75, 2.13, 7.18], [-0.76, 2.13, 10.12], [2.21, 0.42, 12.85], [2.2, 0.43, 15.75], [2.2, 0.42, 18.64], [-2.2, 4.66, 4.29], [-2.2, 4.66, 7.19], [-2.2, 4.66, 10.07], [0.73, 2.98, 12.85], [0.73, 2.96, 15.75], [0.73, 2.97, 18.64], [-3.67, 7.21, 4.29], [-3.67, 7.19, 7.18], [-3.67, 7.18, 10.12], [-0.74, 5.51, 12.88], [-0.74, 5.51, 15.76], [-0.73, 5.51, 18.65], [2.2, 2.12, 4.29], [2.22, 2.13, 7.18], [2.23, 2.13, 10.12], [5.14, 0.42, 12.88], [5.14, 0.42, 15.76], [5.14, 0.42, 18.65], [0.73, 4.66, 4.29], [0.74, 4.66, 7.18], [0.73, 4.65, 10.07], [3.66, 2.96, 12.88], [3.67, 2.97, 15.76], [3.67, 2.97, 18.65], [-0.73, 7.2, 4.29], [-0.74, 7.21, 7.18], [-0.74, 7.21, 10.07], [2.2, 5.51, 12.88], [2.2, 5.51, 15.76], [2.2, 5.51, 18.65], [5.14, 2.12, 4.29], [5.14, 2.12, 7.19], [5.14, 2.12, 10.07], [8.06, 0.42, 12.85], [8.08, 0.43, 15.75], [8.07, 0.42, 18.64], [3.67, 4.66, 4.29], [3.67, 4.66, 7.19], [3.67, 4.66, 10.07], [6.61, 2.96, 12.88], [6.61, 2.97, 15.76], [6.61, 2.97, 18.65], [2.2, 7.2, 4.29], [2.2, 7.21, 7.18], [2.21, 7.21, 10.07], [5.14, 5.52, 12.88], [5.14, 5.51, 15.76], [5.14, 5.51, 18.65], [0.73, 1.27, 2.86], [0.73, 1.27, 5.75], [0.73, 1.27, 14.3], [0.73, 1.27, 17.2], [0.73, 1.27, 20.08], [-0.73, 3.81, 2.86], [-0.74, 3.81, 5.75], [-0.73, 3.8, 8.62], [-0.75, 3.84, 11.47], [-0.74, 3.81, 14.32], [-0.73, 3.82, 17.2], [-0.73, 3.82, 20.08], [-2.2, 6.36, 2.86], [-2.21, 6.36, 5.75], [-2.21, 6.37, 8.62], [-2.19, 6.33, 11.47], [-2.21, 6.36, 14.32], [-2.2, 6.36, 17.2], [-2.2, 6.36, 20.08], [3.67, 1.27, 2.86], [3.67, 1.28, 5.75], [3.66, 1.27, 8.62], [3.7, 1.27, 11.47], [3.67, 1.28, 14.32], [3.67, 1.27, 17.2], [3.67, 1.27, 20.08], [2.2, 3.81, 2.86], [2.21, 3.81, 5.75], [2.19, 3.8, 8.62], [2.22, 3.84, 11.47], [2.21, 3.81, 14.32], [2.2, 3.82, 17.2], [2.2, 3.82, 20.08], [0.73, 6.36, 2.86], [0.73, 6.36, 5.74], [0.73, 6.36, 8.63], [0.73, 6.36, 11.46], [0.73, 6.36, 14.31], [0.73, 6.36, 17.2], [0.73, 6.36, 20.08], [6.61, 1.27, 2.86], [6.61, 1.28, 5.75], [6.62, 1.27, 8.62], [6.58, 1.27, 11.47], [6.61, 1.28, 14.32], [6.61, 1.27, 17.2], [6.61, 1.27, 20.08], [5.14, 3.81, 2.86], [5.14, 3.82, 5.74], [5.14, 3.82, 8.63], [5.14, 3.81, 11.48], [5.14, 3.81, 14.31], [5.14, 3.82, 17.2], [5.14, 3.82, 20.08], [3.67, 6.36, 2.86], [3.68, 6.36, 5.75], [3.68, 6.37, 8.62], [3.66, 6.33, 11.47], [3.68, 6.36, 14.32], [3.67, 6.36, 17.2], [3.67, 6.36, 20.08], [0.73, 1.27, 8.64]], "top_of_the_easiest_route_A": [[-0.73, 2.12, 1.41], [2.2, 0.42, 21.53], [-2.2, 4.66, 1.41], [0.73, 2.97, 21.53], [-3.67, 7.2, 1.41], [-0.73, 5.51, 21.53], [2.2, 2.12, 1.41], [5.14, 0.42, 21.53], [0.73, 4.66, 1.41], [3.67, 2.97, 21.53], [-0.73, 7.2, 1.41], [2.2, 5.51, 21.53], [5.14, 2.12, 1.41], [8.07, 0.42, 21.53], [3.67, 4.66, 1.41], [6.61, 2.97, 21.53], [2.2, 7.2, 1.41], [5.14, 5.51, 21.53], [0.73, 1.27, 0.0], [-0.73, 3.82, 0.0], [-2.2, 6.36, 0.0], [3.67, 1.27, 0.0], [2.2, 3.82, 0.0], [0.73, 6.36, 0.0], [6.61, 1.27, 0.0], [5.14, 3.82, 0.0], [3.67, 6.36, 0.0], [-0.73, 2.12, 4.29], [-0.72, 2.13, 7.19], [-0.71, 2.12, 10.11], [2.21, 0.42, 12.91], [2.19, 0.42, 15.77], [2.2, 0.42, 18.65], [-2.2, 4.66, 4.29], [-2.2, 4.66, 7.19], [-2.2, 4.68, 10.1], [0.67, 2.95, 12.9], [0.72, 2.96, 15.77], [0.73, 2.97, 18.65], [-3.67, 7.21, 4.29], [-3.67, 7.21, 7.17], [-3.67, 7.16, 10.04], [-0.74, 5.54, 12.87], [-0.74, 5.51, 15.76], [-0.74, 5.51, 18.65], [2.21, 2.12, 4.29], [2.22, 2.12, 7.16], [2.27, 2.05, 9.99], [5.13, 0.43, 12.87], [5.13, 0.42, 15.76], [5.13, 0.42, 18.65], [0.74, 4.66, 4.29], [0.75, 4.67, 7.17], [0.65, 4.81, 10.03], [3.68, 2.99, 12.86], [3.66, 2.97, 15.76], [3.67, 2.96, 18.65], [-0.73, 7.21, 4.29], [-0.72, 7.21, 7.16], [-0.75, 7.22, 10.05], [2.2, 5.49, 12.87], [2.19, 5.5, 15.76], [2.2, 5.51, 18.65], [5.14, 2.12, 4.29], [5.16, 2.12, 7.18], [5.17, 2.13, 10.06], [8.05, 0.39, 12.92], [8.06, 0.42, 15.77], [8.07, 0.42, 18.65], [3.68, 4.66, 4.29], [3.68, 4.66, 7.18], [3.68, 4.65, 10.11], [6.61, 2.96, 12.84], [6.6, 2.97, 15.76], [6.6, 2.96, 18.65], [2.21, 7.21, 4.29], [2.22, 7.22, 7.17], [2.21, 7.22, 10.06], [5.14, 5.5, 12.88], [5.13, 5.51, 15.77], [5.13, 5.51, 18.65], [0.74, 1.27, 2.85], [0.74, 1.27, 5.74], [0.76, 1.27, 8.62], [0.72, 1.25, 14.34], [0.73, 1.27, 17.21], [0.73, 1.27, 20.09], [-0.73, 3.82, 2.85], [-0.73, 3.82, 5.74], [-0.73, 3.83, 8.64], [-0.75, 3.82, 14.32], [-0.74, 3.81, 17.21], [-0.74, 3.81, 20.09], [-2.2, 6.36, 2.85], [-2.2, 6.36, 5.74], [-2.2, 6.36, 8.62], [-2.23, 6.39, 11.48], [-2.22, 6.36, 14.33], [-2.21, 6.36, 17.21], [-2.2, 6.36, 20.09], [3.67, 1.27, 2.85], [3.68, 1.27, 5.73], [3.72, 1.27, 8.58], [3.66, 1.27, 11.46], [3.66, 1.26, 14.32], [3.66, 1.27, 17.2], [3.67, 1.27, 20.09], [2.2, 3.82, 2.85], [2.21, 3.82, 5.74], [2.22, 3.81, 8.59], [1.27, 3.35, 11.06], [2.19, 3.82, 14.32], [2.2, 3.81, 17.2], [2.2, 3.81, 20.09], [0.74, 6.36, 2.85], [0.74, 6.36, 5.73], [0.75, 6.41, 8.57], [0.73, 6.4, 11.46], [0.72, 6.36, 14.33], [0.72, 6.36, 17.2], [0.73, 6.36, 20.09], [6.61, 1.27, 2.85], [6.62, 1.28, 5.74], [6.63, 1.29, 8.63], [6.61, 1.25, 11.46], [6.6, 1.26, 14.32], [6.6, 1.27, 17.2], [6.6, 1.27, 20.09], [5.14, 3.82, 2.85], [5.15, 3.82, 5.74], [5.15, 3.8, 8.62], [5.14, 3.81, 11.48], [5.13, 3.82, 14.32], [5.13, 3.81, 17.2], [5.14, 3.81, 20.09], [3.67, 6.36, 2.85], [3.68, 6.36, 5.74], [3.67, 6.36, 8.62], [3.67, 6.36, 11.48], [3.66, 6.35, 14.32], [3.66, 6.35, 17.21], [3.67, 6.36, 20.09], [0.7, 1.08, 11.51]]}, "run_times": ["search for forms and paths on the learned potential PET-MAD (143 atoms): 688 s on 16 vCPUs (Intel Xeon).", "force constants on the learned potential PET-MAD, from which DFT's optimiser starts, 5 runs (143 atoms): 31 to 149 s each on 8 vCPUs (AMD EPYC, Intel Xeon).", "r²SCAN relaxations of forms, paths and saddles in the DFT code, in which at least one calculation stopped for want of memory, 3 runs: 922 to 2,487 s each on 8 vCPUs (AMD EPYC 9755, Intel Xeon).", "r²SCAN relaxations of forms, paths and saddles in the DFT code, 5 runs (143 atoms): 20 to 77 s each on one H100.", "search for forms and paths on the learned potential PET-MAD, 8 runs (127 to 143 atoms): 2 to 654 s each on 8 vCPUs (AMD EPYC).", "r²SCAN single point, with a search for lower electronic states, in the DFT code, 14 runs (127 to 144 atoms): 46 to 99 s each on one H100.", "PBEsol stresses of the perfect crystal, for its lattice, in the DFT code (2 atoms): 7 s on 16 vCPUs (AMD EPYC).", "PBEsol single point, with a search for lower electronic states, in the DFT code, 6 runs (127 to 144 atoms): 28 to 31 s each on one H100.", "RPBE stresses of the perfect crystal, for its lattice, in the DFT code (2 atoms): 10 s on 16 vCPUs (AMD EPYC).", "RPBE single point, with a search for lower electronic states, in the DFT code, 6 runs (127 to 144 atoms): 24 to 58 s each on one H100.", "r²SCAN relaxations of forms, paths and saddles in the DFT code, 10 runs (127 atoms): 647 to 3,952 s each on 8 vCPUs (AMD EPYC, Intel Xeon).", "r²SCAN single point, with a search for lower electronic states, in the DFT code (128 atoms): 2,145 s on 16 vCPUs (Intel Xeon).", "PBEsol single point, with a search for lower electronic states, in the DFT code (128 atoms): 1,589 s on 16 vCPUs (Intel Xeon).", "RPBE single point, with a search for lower electronic states, in the DFT code (128 atoms): 1,427 s on 16 vCPUs (Intel Xeon)."]}